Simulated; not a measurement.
{"formula": "Ba3La2MoO9", "space_group": "P-3m1", "property": "Bader charges", "method": {"name": "r²SCAN, with Bader's analysis of the density", "program": "our DFT code", "known_error": "In our tests on over 100 crystals, our DFT code's and VASP's mean charges of an element differed by 0.01 e in the median, and by about 0.3 e at most, in perchlorates, where our DFT code's match a calculation with all the electrons."}, "notes": ["Sites are numbered by element in the order of the structure's list, and are given only where an element's atoms differ by 0.05 e or more.", "A Bader charge is not an oxidation state: in a salt it's usually smaller, and in an alloy it also counts how the atoms share the space.", "Our own script averages the atoms' charges, and gives any maximum of the density on a bond between two like atoms of a non-metal or metalloid to those atoms.", "The remaining notes are on the crystal's structure and ground state.", "The gap in r²SCAN is typically 20 to 30% too narrow, by our tests."], "values": {"mean_charges_e": {"Ba": 1.6, "La": 2.06, "Mo": 2.91, "O": -1.32}, "charges_of_unlike_sites_e": {"O1": -1.41, "O2": -1.27}, "mean_basin_volumes_Å3": {"Ba": 25.7, "La": 17.6, "Mo": 8.3, "O": 15.4}}, "structure": {"cell": {"a": 6.303, "c": 7.527}, "sites": [["Ba", "1a", 0, 0, 0], ["Ba", "2d", "1/3", "2/3", 0.2968], ["La", "2d", "1/3", "2/3", 0.8124], ["Mo", "1b", 0, 0, 0.5], ["O", "3e", 0.5, 0, 0], ["O", "6i", 0.1433, 0.8567, 0.6482]], "relaxed_in": "r²SCAN", "starting_structure": "a guess, made by putting other elements into another crystal's structure, and relaxing or resizing it with learned potentials"}, "ground_state": {"method": "r²SCAN", "program": "our DFT code", "energy_above_hull_meV_per_atom": 94, "magnetic_order": "none"}, "run_times": {"this_property": ["Our DFT code, r²SCAN single point with Bader charges (15 atoms, 144 k-points): 21 s on 4 vCPUs (AMD EPYC)."]}}